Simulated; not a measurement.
{"series": "Adsorption of compounds of Hf on bare α-quartz SiO₂(0001), closed by siloxane bridges", "what_changes": "the ligands", "about": "These values are gathered from the members' own records, and the series may have further members that aren't given here. A pair of members is compared in the methods that have both. The methods disagree on it if two put it in opposite orders, each by more than any stated margin, and it's otherwise too close to tell if one is within that margin. Signs are counted likewise. A percentage is null where the mean size is within the margin. Agreement between methods doesn't show that they're right.", "quantities": [{"quantity": "adsorption energy, in eV", "methods_and_checks": ["Plane-wave PAW DFT, with one adsorbate in a periodic slab's cell. A learned potential proposed the poses, r²SCAN+rVV10 relaxed the best, and the other functionals took its lowest structure, which they relaxed again on metals and left as it was elsewhere, so another form may be lower in them. Each value is for the lowest structure found in which the adsorbate stays whole, counted from the clean slab and the free adsorbate, and is negative for binding. A member that reacted in every start, or in effect in its lowest structure, is missing. Reactions weren't searched for and no barrier was calculated, so a member with no remark on a lower product may be only metastable too. Members can also differ in their cell, as each one's coverage shows, and unlike surfaces in their slab's thickness and in how fully they're ended."], "members": [{"member": "HfCl4", "note": "0.7 per nm²; no bond to the surface; its class is unchecked against measurements", "r²SCAN+rVV10": -0.39, "rev-vdW-DF2": -0.34, "RPBE-D3": -0.42, "HSE06-D3": -0.56, "ωB97M-V": -0.44}, {"member": "HfCp(NMe2)3", "note": "0.7 per nm²; no bond to the surface; its class is unchecked against measurements", "r²SCAN+rVV10": -0.64, "rev-vdW-DF2": -0.56, "RPBE-D3": -0.68, "HSE06-D3": -0.81, "ωB97M-V": -0.75}, {"member": "Hf(NEtMe)4", "note": "0.7 per nm²; no bond to the surface; its class is unchecked against measurements. ", "r²SCAN+rVV10": -0.72, "rev-vdW-DF2": -0.66, "RPBE-D3": -0.8, "HSE06-D3": -0.93, "ωB97M-V": -0.82}], "agreement": {"margin": 0.05, "all methods": {"on_each_member's_sign": {"agree": 3, "disagree": 0}, "on_each_pair's_order": {"agree": 3, "disagree": 0}}, "rev-vdW-DF2 against r²SCAN+rVV10": {"on_each_member's_sign": {"agree": 3, "disagree": 0}, "on_each_pair's_order": {"agree": 3, "disagree": 0}, "mean_difference": 0.0633, "mean_absolute_difference_as_percent_of_the_mean_size": 10.9, "mean_absolute_difference_in_changes_between_members_as_percent_of_their_mean_size": 9.1}, "RPBE-D3 against r²SCAN+rVV10": {"on_each_member's_sign": {"agree": 3, "disagree": 0}, "on_each_pair's_order": {"agree": 3, "disagree": 0}, "mean_difference": -0.05, "mean_absolute_difference_as_percent_of_the_mean_size": 8.6, "mean_absolute_difference_in_changes_between_members_as_percent_of_their_mean_size": 15.2}, "HSE06-D3 against r²SCAN+rVV10": {"on_each_member's_sign": {"agree": 3, "disagree": 0}, "on_each_pair's_order": {"agree": 3, "disagree": 0}, "mean_difference": -0.183, "mean_absolute_difference_as_percent_of_the_mean_size": 31.4, "mean_absolute_difference_in_changes_between_members_as_percent_of_their_mean_size": 12.1}, "ωB97M-V against r²SCAN+rVV10": {"on_each_member's_sign": {"agree": 3, "disagree": 0}, "on_each_pair's_order": {"agree": 3, "disagree": 0}, "mean_difference": -0.0867, "mean_absolute_difference_as_percent_of_the_mean_size": 14.9, "mean_absolute_difference_in_changes_between_members_as_percent_of_their_mean_size": 18.2}}}]}